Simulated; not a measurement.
{"formula": "RaCuSi2O6", "space_group": "I4/mmm", "property": "magnetic ground state among collinear orders", "method": {"name": "r²SCAN", "program": "dft", "known_error": "On insulators without a U in our tests, it told rightly whether a magnet has a net moment or is an antiferromagnet in 124 of 135, missed measured ordered moments by 0.4 μB on average, and gave an order to 9 of 22 that really have none."}, "notes": ["The moments are spins alone, and a site's is that within a sphere whose radius is about 0.4 of its atom's shortest bond.", "A label such as O2 counts that element's sites, in the structure's order.", "The values with spin–orbit coupling rest on a further run, with no atom moved and the spins started along c. All the others leave it out.", "Nearly all the compounds of Ra from which the hull is built are copies of like elements' compounds, so a missing competing phase is likelier than usual."], "caution": "Some of these results are doubtful; see the notes after them.", "structure": {"cell": {"a": 7.148, "c": 11.243}, "sites": [["Ra", "4d", 0, 0.5, 0.25], ["Cu", "4e", 0, 0, 0.3802], ["Si", "8h", 0.2258, 0.2258, 0], ["O", "8i", 0.2632, 0, 0], ["O", "16m", 0.1914, 0.1914, 0.3778]], "relaxed_in": "r²SCAN", "starting_structure": "a guess, made by putting other elements into another crystal's structure, with its cell estimated from like compounds, by learned potentials and a fit to DFT's volumes"}, "values": {"magnetic_order": "antiferromagnetic", "kind_of_order_is_decided_in_this_method": true, "net_moment_μB_per_formula_unit": 0.0, "site_moments_μB": {"Cu": [0.67, -0.67], "O2": [0.07, -0.07]}, "with_spin_orbit": {"sizes_of_spin_moments_μB": {"Cu": 0.67}}, "without_it_on_the_same_k_points": {"sizes_of_spin_moments_μB": {"Cu": 0.67}}, "list_of_orders": [{"order": "spins opposed in all of the Cu–Cu pairs at 2.69 Å, none at 5.84 Å and none at 7.15 Å", "energy_meV_per_magnetic_atom": -7.6}, {"order": "the ground state's order (spins opposed in all of the Cu–Cu pairs at 2.69 Å, all at 5.84 Å and none at 7.15 Å)", "energy_meV_per_magnetic_atom": -7.4}, {"order": "spins opposed in all of the Cu–Cu pairs at 2.69 Å, half at 5.84 Å and half at 7.15 Å", "energy_meV_per_magnetic_atom": -6.3}, {"order": "spins opposed in all of the Cu–Cu pairs at 2.69 Å, half at 5.84 Å and all at 7.15 Å", "energy_meV_per_magnetic_atom": -5.0}, {"order": "parallel spins", "energy_meV_per_magnetic_atom": 0}]}, "ground_state": {"method": "r²SCAN", "program": "dft", "energy_above_hull_meV_per_atom": 0}, "notes_on_the_results": {"notes": ["By their coarse meshes of k-points, the list's energies can be several meV off.", "Spins are opposed in all of the Cu–Cu pairs at 2.69 Å. The spins form alternating (001) layers, 2.7 to 2.9 Å apart.", "This is the lowest state found from nine collinear starts. The list's distances and energies, per Cu, are from rougher runs with fewer k-points, on the structure relaxed from parallel spins. With the full k-points, and relaxed only where that promised a gain, this state lies 7.4 meV per Cu below parallel spins. Relaxing this order promised next to no gain, so its structure is the one to which the parallel start relaxed. The order that is lowest in the list has no final run to set against this one, so the pattern of the opposed spins is in doubt. The list leaves out further states, from −2.2 up.", "Without a U, the gap in r²SCAN of a compound with moments on an open d shell can be several times too narrow."]}}